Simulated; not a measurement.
{"material": "Fm-3m RbCl(100) on Fm-3m MgO(100)", "family": "junctions of semiconductors and insulators", "design": {"substrate": "MgO", "film": "RbCl", "fit": 1}, "method": "One abrupt interface between two stoichiometric slabs in vacuum, at 0 K, with the film strained to the substrate. Indices are on the axes of each space group's standard setting. Each crystal was relaxed beforehand in r²SCAN+rVV10 in VASP. The learned potential PET-MAD ranked its faces and endings, and with D3 chose the arrangement, and but for magnetic metals and some other magnets set the film's thinning and inner displacements and each slab's far face, which DFT holds as they are. r²SCAN+rVV10 in our DFT code (PAW, 480 eV, dipole correction) relaxed up to 6 Å on each side of the interface, and the same atoms of each slab alone, for up to three pairs of endings. The values are those of the pair with the highest work of separation less the cost of its two cuts, which is the potential's less what the bare slabs gain in DFT. Band edges are those of the unstrained bulk crystals in HSE06, plus any spin–orbit shift from r²SCAN in VASP, lined up by the atoms' potentials in each slab's middle, and followed to the interface along any field there.", "check_against_measurements": {"summary": "The valence offsets were compared with published measurements on 103 pairs, whatever face was measured, and the conduction offsets on 40, many of them derived from measured gaps. They were 0.91 and 0.93 eV off (root mean square). Half of the valence offsets were within 0.38 eV, but 19 missed by over 1 eV, and the worst by 3.9 eV. Sorted afterwards, those with a face that is said to be made neutral by a partly filled plane, or with a warning of a field, did no better than predicting no change, and those with a gap of over 6 eV were about 1.2 eV off. The work and the dipole are unchecked. About a fifth of the library was added after this comparison: most of its magnets, ordered alloys and semimetals, every crystal of over 24 atoms, and those with Pr, Nd or a noble gas.", "properties": {"valence offset": {"bar": "missed, with a mean error in a change of 0.92 eV, against a bar of 0.35 and 1.76 for predicting no change", "least_change_taken_as_resolved": "0.95 eV"}, "conduction offset": {"bar": "missed, with a mean error in a change of 0.70 eV, against a bar of 0.35 and 1.42 for predicting no change", "least_change_taken_as_resolved": "0.95 eV"}}}, "known_limit": "Our DFT code often warns that a k-mesh, which is shifted off Γ, lacks the crystal's symmetry. For 107 bulk crystals with that warning, the HSE06 gaps were within 0.1 eV of VASP's. Its effect on the slabs is untested.", "warnings": ["Nothing tests how far the two crystals would react in time, or whether this interface could be grown. Other faces, endings or oxygen contents can give very different values."], "substrate": {"formula": "MgO", "space_group": "Fm-3m", "lattice_lengths_A": [4.185, 4.185, 4.185], "face": "(100)", "cells_in_the_ending": 1, "outer_planes_before_relaxing": "MgO, MgO at 2.1 Å", "on_the_relaxed_bare_face": "each element's outermost atom lies at a depth of 0.0 Å for O and 0.0 Å for Mg", "hse06_gap_eV": 6.69, "r2scan_rvv10_gap_without_spin_orbit_coupling_eV": 5.78, "spin_orbit_coupling_included": false, "bare_ionisation_energy_eV": 6.3, "bare_electron_affinity_eV": -0.39}, "film": {"formula": "RbCl", "space_group": "Fm-3m", "lattice_lengths_A": [6.553, 6.553, 6.553], "face": "(100)", "cells_in_the_ending": 1, "outer_planes_before_relaxing": "RbCl, RbCl at 3.3 Å", "on_the_relaxed_bare_face": "each element's outermost atom lies at a depth of 0.0 Å for Cl and 0.0 Å for Rb", "note": "The lattice lengths are the unstrained crystal's, and the bare levels the strained film's.", "hse06_gap_eV": 6.29, "r2scan_rvv10_gap_without_spin_orbit_coupling_eV": 5.52, "spin_orbit_coupling_included": true, "bare_ionisation_energy_eV": 7.01, "bare_electron_affinity_eV": 0.72}, "fit": "2 cells of RbCl(100) on 5 of MgO(100), with [010] along [01-3], in 43.8 Å² and 114 atoms; the film is strained by +1.0% and +1.0% in the plane and +0.0% along its normal", "values": {"valence_offset_eV": -0.89, "conduction_offset_eV": -1.29, "work_of_separation_J_per_m2": 0.27, "shortest_distance_across_A": 3.09, "interface_dipole_eV": -0.18, "alignment": "staggered (type II), with the lower conduction edge in RbCl and the higher valence edge in MgO"}, "standard_errors": {}, "definitions": {"valence_offset_eV": "The film's valence edge less the substrate's.", "conduction_offset_eV": "The film's conduction edge less the substrate's.", "work_of_separation_J_per_m2": "The energy to part the interface into two relaxed slabs, with the film still strained.", "shortest_distance_across_A": "The shortest distance between an atom of the substrate and one of the film.", "interface_dipole_eV": "How far joining raises the film's levels against the substrate's, from where a common vacuum level puts them."}, "search": ["the learned potential PET-MAD, with D3's dispersion, relaxed 32 placings, and has a work of separation of 0.37 J/m² for this one", "MgO ends, before relaxing and in one cell of its face, in MgO, MgO at 2.1 Å", "RbCl ends, before relaxing and in one cell of its face, in RbCl, RbCl at 3.3 Å"], "other_endings": [], "bonding": "shortest distance across 3.09 Å (Cl–Mg, the film's atom first); contacts within 1.17 times their covalent radii and 0.7 Å of both atoms' shortest: Rb–O 4.6 per nm² at 3.18 Å, Rb–Mg 6.9 per nm² at 3.35–3.86 Å", "structure": {"cell_A": [[2.959, 5.918, 0.0], [-5.918, 2.959, 0.0], [0.0, 0.0, 50.4]], "symbols": "Mg O Mg O Mg O Mg O Mg O Mg O Mg O Mg O Mg O Mg O Mg O Mg O Mg O Mg O Mg O Mg O Mg O Mg O Mg O Mg O Mg O Mg O Mg O Mg O Mg O Mg O Mg O Mg O Mg O Mg O Mg O Mg O Mg O Mg O Mg O Mg O Mg O Mg O Mg O Mg O Mg O Mg O Mg O Mg O Mg O Rb Cl Rb Cl Rb Cl Rb Cl Rb Cl Rb Cl Rb Cl Rb Cl Rb Cl Rb Cl Rb Cl Rb Cl", "substrate_atoms": 90, "positions_from_the_learned_potential_A": [[-2.96, 2.96, 7.14], [-1.48, 4.44, 7.12], [-1.48, 4.44, 9.23], [-2.96, 2.96, 9.25], [-0.0, 5.92, 11.32], [-1.48, 4.44, 11.34], [-1.48, 4.44, 13.42], [-2.96, 5.92, 13.42], [-2.96, 2.96, 15.52], [-1.48, 4.44, 15.52], [-1.48, 4.44, 17.61], [-0.0, 2.96, 17.61], [-2.96, 2.96, 19.71], [-1.48, 4.44, 19.69], [-1.48, 4.46, 21.82], [-2.96, 2.96, 21.78], [-2.95, 2.96, 23.85], [-1.46, 4.42, 23.96], [-2.96, 5.92, 7.14], [-1.48, 7.4, 7.12], [-1.48, 7.4, 9.23], [-2.96, 5.92, 9.25], [-2.96, 2.96, 11.32], [-1.48, 7.4, 11.34], [-1.48, 7.4, 13.42], [-2.96, 8.88, 13.42], [-2.96, 5.92, 15.52], [-1.48, 7.4, 15.52], [-1.48, 7.4, 17.61], [-0.0, 5.92, 17.61], [-2.95, 5.92, 19.71], [-1.48, 7.4, 19.69], [-1.48, 7.38, 21.82], [-2.95, 5.92, 21.8], [-2.98, 5.89, 24.03], [-1.49, 7.42, 23.96], [2.96, 5.92, 7.14], [-4.44, 4.44, 7.12], [-4.44, 4.44, 9.23], [2.96, 5.92, 9.25], [-2.96, 5.92, 11.32], [-4.44, 4.44, 11.34], [-4.44, 4.44, 13.42], [0.0, 2.96, 13.42], [0.0, 0.0, 15.52], [-4.44, 4.44, 15.52], [-4.44, 4.44, 17.61], [-2.96, 2.96, 17.61], [-2.96, 8.87, 19.7], [-4.44, 4.44, 19.69], [-4.42, 4.44, 21.79], [-2.96, 8.87, 21.76], [-0.02, 0.01, 23.8], [-4.46, 4.41, 23.86], [-0.0, 2.96, 7.14], [1.48, 4.44, 7.12], [1.48, 4.44, 9.23], [-0.0, 2.96, 9.25], [2.96, 5.92, 11.32], [1.48, 4.44, 11.34], [1.48, 4.44, 13.42], [0.0, 5.92, 13.42], [0.0, 2.96, 15.52], [1.48, 4.44, 15.52], [1.48, 4.44, 17.61], [-2.96, 5.92, 17.61], [-0.0, 2.96, 19.7], [1.48, 4.44, 19.69], [1.48, 4.44, 21.81], [0.0, 2.97, 21.76], [0.02, 2.95, 23.8], [1.48, 4.44, 23.92], [-0.0, 5.92, 7.14], [-1.48, 1.48, 7.12], [-1.48, 1.48, 9.23], [-0.0, 5.92, 9.25], [-0.0, 2.96, 11.32], [-1.48, 1.48, 11.34], [-1.48, 1.48, 13.42], [-2.96, 2.96, 13.42], [0.0, 5.92, 15.52], [-1.48, 1.48, 15.52], [-1.48, 1.48, 17.61], [2.96, 5.92, 17.61], [-0.0, 5.92, 19.71], [-1.48, 1.48, 19.69], [-1.49, 1.48, 21.78], [-0.0, 5.92, 21.8], [0.03, 5.94, 24.03], [-1.45, 1.51, 23.85], [-3.7, 5.23, 43.27], [-0.75, 3.75, 43.28], [-0.73, 3.76, 40.01], [-3.71, 5.23, 40.02], [-3.71, 5.23, 36.73], [-0.75, 3.75, 36.73], [-0.75, 3.75, 33.45], [-3.71, 5.23, 33.45], [-3.66, 5.25, 30.21], [-0.74, 3.68, 30.13], [-0.77, 3.6, 26.97], [-3.5, 5.38, 26.83], [0.73, 6.71, 43.27], [-2.23, 8.18, 43.28], [-2.21, 8.2, 40.01], [0.73, 6.71, 40.02], [0.73, 6.71, 36.73], [-2.23, 8.19, 36.73], [-2.23, 8.19, 33.45], [0.73, 6.71, 33.45], [0.72, 6.65, 30.21], [-2.2, 8.22, 30.13], [-2.15, 8.27, 26.97], [0.57, 6.48, 26.83]], "relaxed_positions_A": [[-2.96, 2.96, 7.14], [-1.48, 4.44, 7.12], [-1.48, 4.44, 9.23], [-2.96, 2.96, 9.25], [-0.0, 5.92, 11.32], [-1.48, 4.44, 11.34], [-1.48, 4.44, 13.42], [-2.96, 5.92, 13.42], [-2.96, 2.96, 15.52], [-1.48, 4.44, 15.52], [-1.48, 4.44, 17.61], [0.0, 2.96, 17.61], [-2.96, 2.96, 19.71], [-1.48, 4.44, 19.71], [-1.48, 4.45, 21.83], [-2.96, 2.96, 21.81], [-2.96, 2.96, 23.87], [-1.46, 4.42, 23.99], [-2.96, 5.92, 7.14], [-1.48, 7.4, 7.12], [-1.48, 7.4, 9.23], [-2.96, 5.92, 9.25], [-2.96, 2.96, 11.32], [-1.48, 7.4, 11.34], [-1.48, 7.4, 13.42], [-2.96, 8.88, 13.42], [-2.96, 5.92, 15.52], [-1.48, 7.4, 15.52], [-1.48, 7.4, 17.61], [0.0, 5.92, 17.61], [-2.96, 5.92, 19.71], [-1.48, 7.4, 19.71], [-1.48, 7.38, 21.83], [-2.95, 5.92, 21.83], [-2.98, 5.9, 23.99], [-1.49, 7.41, 23.99], [2.96, 5.92, 7.14], [-4.44, 4.44, 7.12], [-4.44, 4.44, 9.23], [2.96, 5.92, 9.25], [-2.96, 5.92, 11.32], [-4.44, 4.44, 11.34], [-4.44, 4.44, 13.42], [0.0, 2.96, 13.42], [0.0, 0.0, 15.52], [-4.44, 4.44, 15.52], [-4.44, 4.44, 17.61], [-2.96, 2.96, 17.61], [-2.96, 8.87, 19.7], [-4.44, 4.44, 19.71], [-4.43, 4.44, 21.8], [-2.96, 8.87, 21.79], [-0.02, 0.01, 23.82], [-4.46, 4.42, 23.89], [-0.0, 2.96, 7.14], [1.48, 4.44, 7.12], [1.48, 4.44, 9.23], [-0.0, 2.96, 9.25], [2.96, 5.92, 11.32], [1.48, 4.44, 11.34], [1.48, 4.44, 13.42], [0.0, 5.92, 13.42], [0.0, 2.96, 15.52], [1.48, 4.44, 15.52], [1.48, 4.44, 17.61], [-2.96, 5.92, 17.61], [-0.0, 2.96, 19.7], [1.48, 4.44, 19.71], [1.48, 4.44, 21.81], [0.0, 2.97, 21.79], [0.02, 2.95, 23.82], [1.48, 4.44, 23.94], [-0.0, 5.92, 7.14], [-1.48, 1.48, 7.12], [-1.48, 1.48, 9.23], [-0.0, 5.92, 9.25], [-0.0, 2.96, 11.32], [-1.48, 1.48, 11.34], [-1.48, 1.48, 13.42], [-2.96, 2.96, 13.42], [0.0, 5.92, 15.52], [-1.48, 1.48, 15.52], [-1.48, 1.48, 17.61], [2.96, 5.92, 17.61], [-0.0, 5.92, 19.71], [-1.48, 1.48, 19.71], [-1.49, 1.48, 21.8], [-0.0, 5.92, 21.83], [0.02, 5.94, 23.98], [-1.46, 1.5, 23.88], [-3.69, 5.21, 43.32], [-0.73, 3.73, 43.32], [-0.72, 3.74, 40.06], [-3.7, 5.21, 40.07], [-3.69, 5.22, 36.78], [-0.73, 3.74, 36.78], [-0.73, 3.74, 33.5], [-3.69, 5.22, 33.5], [-3.67, 5.24, 30.22], [-0.74, 3.7, 30.25], [-0.76, 3.66, 27.0], [-3.58, 5.31, 26.97], [0.75, 6.69, 43.32], [-2.21, 8.17, 43.32], [-2.2, 8.18, 40.06], [0.74, 6.69, 40.07], [0.75, 6.69, 36.78], [-2.21, 8.17, 36.78], [-2.21, 8.17, 33.5], [0.75, 6.69, 33.5], [0.73, 6.66, 30.23], [-2.2, 8.2, 30.24], [-2.16, 8.22, 27.0], [0.65, 6.57, 26.99]], "largest_force_eV_per_A": 0.047}, "run_times": ["structure search with the learned potential PET-MAD and D3 (114 atoms): 125 s on 16 vCPUs (Intel Xeon).", "r²SCAN+rVV10 potentials and edges of a bulk crystal in our DFT code, 2 runs (2 atoms): 4 to 6 s each on 16 vCPUs (AMD EPYC, Intel Xeon).", "HSE06 band edges of a bulk crystal in our DFT code, 2 runs (2 atoms): 4 to 5 s each on 16 vCPUs (AMD EPYC).", "r²SCAN+rVV10 relaxation of a slab in our DFT code, 3 runs (24 to 114 atoms): 26 to 373 s each on 16 vCPUs (AMD EPYC).", "r²SCAN+rVV10 single point of a slab in our DFT code, 3 runs (24 to 114 atoms): 10 to 126 s each on 16 vCPUs (AMD EPYC)."]}